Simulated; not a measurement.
{"step": "PH3* → PH2* + H*", "face": "Mo₅Si₃(110)", "method": "r²SCAN+rVV10 single points in two plane-wave PAW programs, our DFT code and VASP 6.6.1 (at 600 eV, mostly on its GW or hard potentials, with real-space projectors and from a rough start in RPBE), on a saddle and the minima on its two sides, as rev-vdW-DF2 made them from a learned potential's path. They share the slab of 54 atoms, the k-mesh and the smearing. Both values are without spin, so that they can be compared. rev-vdW-DF2 found no moment at the saddle, though r²SCAN may have a lower, magnetic state. The minima needn't be the lowest states of the reactants and products, and a star marks what is adsorbed. This tests the programs, and says nothing of the functional's own error.", "bonded": {"before": "P to 2 Mo; H to 1 Mo", "top": "P to 2 Mo; H to 1 Mo", "after": "P to 2 Mo; H to 1 Mo and 1 Si"}, "top_above_the_minimum_before_it_eV": {"our DFT code": 0.036, "VASP": 0.037, "difference": "0.001 eV, of values near zero"}, "top_above_the_minimum_after_it_eV": {"our DFT code": 0.229, "VASP": 0.231, "difference": "0.002 eV, 0.9% of their mean size"}, "run_times": ["r²SCAN+rVV10 single point on a slab in our DFT code, with a search for lower electronic states, 3 runs (58 atoms): 79 to 235 s each on 16 vCPUs (AMD EPYC, Intel Xeon)."]}